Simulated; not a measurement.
{"formula": "Ca4GeI4", "space_group": "C2/m", "property": "orbital make-up of the electronic states", "method": {"name": "r²SCAN+rVV10, with Löwdin's projections of the states", "program": "our DFT code", "known_error": "In our tests on 61 crystals, our DFT code and VASP agreed within 0.05 eV on a centre and 1 point on a share nine times in ten, but another choice of orbitals often changes a share by 10 to 60% of itself, and typically moves a centre by 0.1 eV, or by 0.3 for an early metal's d and 0.7 for a metal's p."}, "notes": ["Our DFT code projects the states on free atoms' orbitals, made orthogonal by Löwdin's method, and our own script averages over energy, so counts and shares are approximate.", "A shell's centre is the mean energy of the middle 80% of its filled states, over all its element's atoms, and its marks are the means around their 10% and 90% points. Its count includes its share of the bonds, so a formally empty shell has one too.", "Energies are from the valence-band top, and states are counted down to −17 eV. A shell may have gaps between its marks, so its centre is a mean and needn't be a level. Weight in a distant band can pull a mark far out, and the centre too.", "The shares of the highest filled and the lowest empty state are means over any states that are degenerate with them. Those within 0.3 eV can differ, since a flatter band nearby can outweigh that state.", "The rest of the states lies in shells that aren't named, such as most elements' outer s, or in no orbital, as between the atoms. Most metals' empty p shells aren't projected on, so their neighbours' counts and shares take in part of that weight.", "The empty d shell of Ca is projected on for the shares, and not for the counts.", "The d shell of Ca is wide enough to take in part of the neighbours' states, so its weight in the filled states can be too high.", "These states are calculated without spin–orbit coupling, which would split I 5p."], "caution": "The crystal's structure or ground state is in some doubt; see the notes after the results.", "structure": {"cell": {"a": 14.936, "b": 4.446, "c": 10.883, "beta": 120.13}, "sites": [["Ca", "4i", 0.18, 0, 0.2744], ["Ca", "4i", 0.4183, 0, 0.0866], ["Ge", "2a", 0, 0, 0], ["I", "4i", 0.1916, 0, 0.7949], ["I", "4i", 0.3919, 0, 0.5833]], "relaxed_in": "r²SCAN+rVV10", "starting_structure": "a guess, made by putting other elements into another crystal's structure, and relaxing or resizing it with learned potentials"}, "values": {"filled_shells": {"Ge 4s": {"electrons_per_atom": 1.7, "centre_eV": -7.34, "lower_mark_eV": -7.5, "upper_mark_eV": -6.3}, "Ge 4p": {"electrons_per_atom": 4.6, "centre_eV": -0.85, "lower_mark_eV": -1.5, "upper_mark_eV": -0.4}, "I 5p": {"electrons_per_atom": 5.7, "centre_eV": -4.44, "lower_mark_eV": -5.3, "upper_mark_eV": -3.6}}, "shares_within_0.3_eV_of_the_valence_band_top_percent": {"Ge 4p": 58, "Ca 3d": 38, "I 5p": 1, "the rest": 3}, "shares_within_0.3_eV_of_the_conduction_band_bottom_percent": {"Ca 3d": 87, "I 5p": 1, "Ge 4p": 1, "the rest": 11}, "shares_of_the_highest_filled_state_percent": {"Ge 4p": 59, "Ca 3d": 38, "I 5p": 2, "the rest": 1}, "shares_of_the_lowest_empty_state_percent": {"Ca 3d": 87, "I 5p": 1, "the rest": 11}}, "ground_state": {"method": "r²SCAN+rVV10", "program": "our DFT code", "energy_above_hull_meV_per_atom": 0, "magnetic_order": "none"}, "notes_on_the_results": {"notes": ["The remaining notes are on the crystal's structure and ground state.", "At its size, the gap in r²SCAN+rVV10 is typically 20 to 40% too narrow, by our tests, and can be under half the real one."]}, "run_times": {"this_property": ["Our DFT code, r²SCAN+rVV10 single point with density of states, 2 runs (9 atoms, 7×7×7 k-mesh, 14×14×14 k-mesh for the density of states): 68 s to 2.1 min each on 16 vCPUs.", "Of these, the runs added for the analysis of the shells (methods run: r²SCAN+rVV10) used 18 vCPU-minutes.", "Of these, the runs added for the analysis of the band edges (methods run: r²SCAN+rVV10) used 34 vCPU-minutes.", "A calculation may also rest on runs that weren't added for it."]}}